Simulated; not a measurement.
{"series": "Guests on sites of Mo at the coherent twin boundary on (1 1 2) in bcc Mo", "what_changes": "the guest", "about": "These values are gathered from the members' own records, and the series may have further members that aren't given here. A pair of members is compared in the methods that have both. The methods disagree on it if two put it in opposite orders, each by more than any stated margin, and it's otherwise too close to tell if one is within that margin. Signs are counted likewise. A percentage is null where the mean size is within the margin. Agreement between methods doesn't show that they're right.", "quantities": [{"quantity": "the segregation energy on the site nearest the fault's middle, in eV", "methods_and_checks": ["Each energy is against a site far from the fault, and is negative where the fault binds the guest. r²SCAN relaxed a member in our DFT code, with plane waves and PAW, and any other functional is a single point on that structure, scaled to its own volume but for HSE06 and TASK. These segregation energies haven't been checked against measurements."], "members": [{"member": "a vacancy of Mo", "note": "The two farthest sites differ by 0.026 eV, or 6% of the largest energy near the fault, so the reference is that uncertain.", "r2SCAN": 0.144, "PBEsol": 0.182, "RPBE": 0.174}, {"member": "Li on a site of Mo", "note": "The two farthest sites differ by 0.028 eV, or 22% of the largest energy near the fault, so the reference is that uncertain.", "r2SCAN": 0.114, "PBEsol": 0.149, "RPBE": 0.134}, {"member": "Be on a site of Mo", "note": "The two farthest sites differ by 0.026 eV, or 13% of the largest energy near the fault, so the reference is that uncertain.", "r2SCAN": 0.123, "PBEsol": 0.15, "RPBE": 0.144}, {"member": "Mg on a site of Mo", "r2SCAN": 0.018, "PBEsol": 0.044, "RPBE": 0.028}, {"member": "Al on a site of Mo", "r2SCAN": 0.037, "PBEsol": 0.054, "RPBE": 0.047}, {"member": "Si on a site of Mo", "r2SCAN": -0.018, "PBEsol": -0.004, "RPBE": -0.009}, {"member": "P on a site of Mo", "r2SCAN": -0.149, "PBEsol": -0.119, "RPBE": -0.127}, {"member": "S on a site of Mo", "note": "Every method takes the structures that r²SCAN prefers. At one or more sites, PBEsol prefers another form or spin, so from its own lowest structures its energies would differ.", "r2SCAN": -0.289, "RPBE": -0.247}, {"member": "Ca on a site of Mo", "r2SCAN": -0.13, "PBEsol": -0.075, "RPBE": -0.123}, {"member": "Sc on a site of Mo", "r2SCAN": -0.01, "PBEsol": 0.035, "RPBE": 0.001}, {"member": "Ti on a site of Mo", "r2SCAN": 0.097, "PBEsol": 0.13, "RPBE": 0.105}, {"member": "V on a site of Mo", "r2SCAN": 0.139, "PBEsol": 0.147, "RPBE": 0.133}, {"member": "Cr on a site of Mo", "note": "The guest's moment differs by over 1 μB between sites, so their energies are of unlike magnetic states. In PBEsol the largest moments at the main sites are 0, 0 and 0 μB, unlike r²SCAN's, so its energies are of another magnetic state. In RPBE the largest moments at the main sites are 0, 0.47 and 0 μB, unlike r²SCAN's, so its energies are of another magnetic state.", "r2SCAN": -0.015, "PBEsol": 0.098, "RPBE": 0.089}, {"member": "Mn on a site of Mo", "note": "In PBEsol the largest moments at the main sites are 2.29, 2.28 and 2.06 μB, unlike r²SCAN's, so its energies are of another magnetic state.", "r2SCAN": -0.087, "PBEsol": -0.082, "RPBE": -0.077}, {"member": "Fe on a site of Mo", "r2SCAN": 0.003, "PBEsol": -0.049, "RPBE": -0.018}, {"member": "Ni on a site of Mo", "r2SCAN": -0.232, "PBEsol": -0.216, "RPBE": -0.204}, {"member": "Cu on a site of Mo", "r2SCAN": -0.089, "PBEsol": -0.071, "RPBE": -0.071}, {"member": "Zn on a site of Mo", "r2SCAN": -0.005, "PBEsol": 0.017, "RPBE": 0.007}, {"member": "Ga on a site of Mo", "r2SCAN": -0.017, "PBEsol": 0.002, "RPBE": -0.007}, {"member": "Ge on a site of Mo", "r2SCAN": -0.077, "PBEsol": -0.059, "RPBE": -0.065}, {"member": "As on a site of Mo", "r2SCAN": -0.177, "PBEsol": -0.15, "RPBE": -0.156}, {"member": "Se on a site of Mo", "note": "r²SCAN in VASP gave no result, as its run crashed, or ran out of time or memory.", "r2SCAN": -0.276, "PBEsol": -0.221, "RPBE": -0.233}, {"member": "Y on a site of Mo", "r2SCAN": -0.199, "PBEsol": -0.142, "RPBE": -0.181}, {"member": "Zr on a site of Mo", "r2SCAN": -0.068, "PBEsol": -0.026, "RPBE": -0.05}, {"member": "Nb on a site of Mo", "r2SCAN": 0.025, "PBEsol": 0.045, "RPBE": 0.034}, {"member": "Ru on a site of Mo", "r2SCAN": -0.41, "PBEsol": -0.392, "RPBE": -0.379}, {"member": "Rh on a site of Mo", "r2SCAN": -0.523, "PBEsol": -0.495, "RPBE": -0.476}, {"member": "Pd on a site of Mo", "r2SCAN": -0.464, "PBEsol": -0.442, "RPBE": -0.423}, {"member": "Ag on a site of Mo", "r2SCAN": -0.316, "PBEsol": -0.295, "RPBE": -0.287}, {"member": "Cd on a site of Mo", "r2SCAN": -0.216, "PBEsol": -0.192, "RPBE": -0.198}, {"member": "In on a site of Mo", "r2SCAN": -0.197, "PBEsol": -0.176, "RPBE": -0.184}, {"member": "Sn on a site of Mo", "r2SCAN": -0.223, "PBEsol": -0.206, "RPBE": -0.21}, {"member": "Sb on a site of Mo", "r2SCAN": -0.283, "PBEsol": -0.266, "RPBE": -0.267}, {"member": "Te on a site of Mo", "r2SCAN": -0.368, "PBEsol": -0.339, "RPBE": -0.342}, {"member": "La on a site of Mo", "r2SCAN": -0.278, "PBEsol": -0.195, "RPBE": -0.272}, {"member": "Hf on a site of Mo", "r2SCAN": -0.052, "PBEsol": -0.018, "RPBE": -0.047}, {"member": "Ta on a site of Mo", "r2SCAN": 0.018, "PBEsol": 0.035, "RPBE": 0.022}, {"member": "W on a site of Mo", "r2SCAN": 0.009, "PBEsol": 0.007, "RPBE": 0.008}, {"member": "Re on a site of Mo", "r2SCAN": -0.136, "PBEsol": -0.143, "RPBE": -0.131}, {"member": "Os on a site of Mo", "r2SCAN": -0.387, "PBEsol": -0.38, "RPBE": -0.363}, {"member": "Ir on a site of Mo", "r2SCAN": -0.582, "PBEsol": -0.557, "RPBE": -0.534}, {"member": "Pt on a site of Mo", "r2SCAN": -0.598, "PBEsol": -0.574, "RPBE": -0.547}, {"member": "Au on a site of Mo", "note": "r²SCAN in VASP gave no result, as its run crashed, or ran out of time or memory.", "r2SCAN": -0.49, "PBEsol": -0.469, "RPBE": -0.446}, {"member": "Pb on a site of Mo", "r2SCAN": -0.356, "PBEsol": -0.332, "RPBE": -0.334}, {"member": "Bi on a site of Mo", "r2SCAN": -0.415, "PBEsol": -0.391, "RPBE": -0.392}]}, {"quantity": "the segregation energy on the next site, 1.4 Å from the fault's middle, in eV", "methods_and_checks": ["Each energy is against a site far from the fault, and is negative where the fault binds the guest. r²SCAN relaxed a member in our DFT code, with plane waves and PAW, and any other functional is a single point on that structure, scaled to its own volume but for HSE06 and TASK. These segregation energies haven't been checked against measurements."], "members": [{"member": "a vacancy of Mo", "note": "The two farthest sites differ by 0.026 eV, or 6% of the largest energy near the fault, so the reference is that uncertain.", "r2SCAN": -0.416, "PBEsol": -0.343, "RPBE": -0.344}, {"member": "Li on a site of Mo", "note": "The two farthest sites differ by 0.028 eV, or 22% of the largest energy near the fault, so the reference is that uncertain.", "r2SCAN": -0.129, "PBEsol": -0.072, "RPBE": -0.082}, {"member": "Be on a site of Mo", "note": "The two farthest sites differ by 0.026 eV, or 13% of the largest energy near the fault, so the reference is that uncertain.", "r2SCAN": -0.196, "PBEsol": -0.149, "RPBE": -0.158}, {"member": "Mg on a site of Mo", "r2SCAN": -0.023, "PBEsol": 0.012, "RPBE": -0.003}, {"member": "Al on a site of Mo", "r2SCAN": -0.027, "PBEsol": -0.002, "RPBE": -0.016}, {"member": "Si on a site of Mo", "r2SCAN": -0.191, "PBEsol": -0.158, "RPBE": -0.175}, {"member": "P on a site of Mo", "r2SCAN": -0.458, "PBEsol": -0.394, "RPBE": -0.414}, {"member": "S on a site of Mo", "note": "Every method takes the structures that r²SCAN prefers. At one or more sites, PBEsol prefers another form or spin, so from its own lowest structures its energies would differ.", "r2SCAN": -0.669, "PBEsol": -0.555, "RPBE": -0.559}, {"member": "Ca on a site of Mo", "r2SCAN": -0.21, "PBEsol": -0.13, "RPBE": -0.165}, {"member": "Sc on a site of Mo", "r2SCAN": 0.065, "PBEsol": 0.112, "RPBE": 0.083}, {"member": "Ti on a site of Mo", "r2SCAN": 0.185, "PBEsol": 0.209, "RPBE": 0.186}, {"member": "V on a site of Mo", "r2SCAN": 0.125, "PBEsol": 0.132, "RPBE": 0.121}, {"member": "Cr on a site of Mo", "note": "The guest's moment differs by over 1 μB between sites, so their energies are of unlike magnetic states. In PBEsol the largest moments at the main sites are 0, 0 and 0 μB, unlike r²SCAN's, so its energies are of another magnetic state. In RPBE the largest moments at the main sites are 0, 0.47 and 0 μB, unlike r²SCAN's, so its energies are of another magnetic state.", "r2SCAN": -0.063, "PBEsol": -0.054, "RPBE": -0.053}, {"member": "Mn on a site of Mo", "note": "In PBEsol the largest moments at the main sites are 2.29, 2.28 and 2.06 μB, unlike r²SCAN's, so its energies are of another magnetic state.", "r2SCAN": -0.136, "PBEsol": -0.183, "RPBE": -0.151}, {"member": "Fe on a site of Mo", "r2SCAN": -0.177, "PBEsol": -0.256, "RPBE": -0.212}, {"member": "Ni on a site of Mo", "r2SCAN": -0.486, "PBEsol": -0.464, "RPBE": -0.434}, {"member": "Cu on a site of Mo", "r2SCAN": -0.355, "PBEsol": -0.324, "RPBE": -0.306}, {"member": "Zn on a site of Mo", "r2SCAN": -0.203, "PBEsol": -0.171, "RPBE": -0.165}, {"member": "Ga on a site of Mo", "r2SCAN": -0.174, "PBEsol": -0.143, "RPBE": -0.145}, {"member": "Ge on a site of Mo", "r2SCAN": -0.249, "PBEsol": -0.212, "RPBE": -0.218}, {"member": "As on a site of Mo", "r2SCAN": -0.387, "PBEsol": -0.332, "RPBE": -0.342}, {"member": "Se on a site of Mo", "note": "r²SCAN in VASP gave no result, as its run crashed, or ran out of time or memory.", "r2SCAN": -0.525, "PBEsol": -0.427, "RPBE": -0.438}, {"member": "Y on a site of Mo", "r2SCAN": -0.227, "PBEsol": -0.159, "RPBE": -0.181}, {"member": "Zr on a site of Mo", "r2SCAN": 0.016, "PBEsol": 0.05, "RPBE": 0.037}, {"member": "Nb on a site of Mo", "r2SCAN": 0.097, "PBEsol": 0.106, "RPBE": 0.1}, {"member": "Ru on a site of Mo", "r2SCAN": -0.446, "PBEsol": -0.438, "RPBE": -0.419}, {"member": "Rh on a site of Mo", "r2SCAN": -0.572, "PBEsol": -0.556, "RPBE": -0.528}, {"member": "Pd on a site of Mo", "r2SCAN": -0.548, "PBEsol": -0.529, "RPBE": -0.502}, {"member": "Ag on a site of Mo", "r2SCAN": -0.41, "PBEsol": -0.387, "RPBE": -0.368}, {"member": "Cd on a site of Mo", "r2SCAN": -0.266, "PBEsol": -0.243, "RPBE": -0.237}, {"member": "In on a site of Mo", "r2SCAN": -0.2, "PBEsol": -0.183, "RPBE": -0.182}, {"member": "Sn on a site of Mo", "r2SCAN": -0.208, "PBEsol": -0.195, "RPBE": -0.196}, {"member": "Sb on a site of Mo", "r2SCAN": -0.279, "PBEsol": -0.261, "RPBE": -0.265}, {"member": "Te on a site of Mo", "r2SCAN": -0.397, "PBEsol": -0.363, "RPBE": -0.371}, {"member": "La on a site of Mo", "r2SCAN": -0.595, "PBEsol": -0.489, "RPBE": -0.523}, {"member": "Hf on a site of Mo", "r2SCAN": 0.083, "PBEsol": 0.105, "RPBE": 0.086}, {"member": "Ta on a site of Mo", "r2SCAN": 0.144, "PBEsol": 0.145, "RPBE": 0.137}, {"member": "W on a site of Mo", "r2SCAN": 0.058, "PBEsol": 0.05, "RPBE": 0.05}, {"member": "Re on a site of Mo", "r2SCAN": -0.141, "PBEsol": -0.15, "RPBE": -0.142}, {"member": "Os on a site of Mo", "r2SCAN": -0.396, "PBEsol": -0.397, "RPBE": -0.38}, {"member": "Ir on a site of Mo", "r2SCAN": -0.589, "PBEsol": -0.579, "RPBE": -0.554}, {"member": "Pt on a site of Mo", "r2SCAN": -0.63, "PBEsol": -0.618, "RPBE": -0.587}, {"member": "Au on a site of Mo", "note": "r²SCAN in VASP gave no result, as its run crashed, or ran out of time or memory.", "r2SCAN": -0.548, "PBEsol": -0.53, "RPBE": -0.503}, {"member": "Pb on a site of Mo", "r2SCAN": -0.36, "PBEsol": -0.336, "RPBE": -0.334}, {"member": "Bi on a site of Mo", "r2SCAN": -0.415, "PBEsol": -0.389, "RPBE": -0.389}], "agreement": {"margin": 0.01, "all methods": {"on_each_member's_sign": {"agree": 43, "disagree": 1, "too_close_to_tell": 1}, "on_each_pair's_order": {"agree": 909, "disagree": 33, "too_close_to_tell": 48}}, "PBEsol against r2SCAN": {"on_each_member's_sign": {"agree": 43, "disagree": 1, "too_close_to_tell": 1}, "on_each_pair's_order": {"agree": 912, "disagree": 32, "too_close_to_tell": 46}, "mean_difference": 0.0284, "mean_absolute_difference_as_percent_of_the_mean_size": 12.0, "mean_absolute_difference_in_changes_between_members_as_percent_of_their_mean_size": 13.5}, "RPBE against r2SCAN": {"on_each_member's_sign": {"agree": 44, "disagree": 0, "too_close_to_tell": 1}, "on_each_pair's_order": {"agree": 935, "disagree": 12, "too_close_to_tell": 43}, "mean_difference": 0.0286, "mean_absolute_difference_as_percent_of_the_mean_size": 10.9, "mean_absolute_difference_in_changes_between_members_as_percent_of_their_mean_size": 11.0}}}]}